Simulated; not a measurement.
{"property": "binding of a point defect to a dislocation", "host": "W", "host_structure": "bcc", "dislocation": "1/2⟨111⟩ edge dislocation", "burgers_vector": "1/2⟨111⟩, 2.73 Å long", "line": "⟨112⟩", "glide_plane": "{110}", "defect": "interstitial N", "series": ["Interstitials at the 1/2⟨111⟩ edge dislocation in W, by defect", "Interstitial N at the dislocations of W, by dislocation", "Interstitial N at the 1/2⟨111⟩ edge dislocation in bcc elements, by host"], "definition": "The defect's energy in the perfect crystal less that at its best place found at the core, each over the same cell without it, so that a positive value means attraction. The defect is defined by the atoms added and removed, and may take any shape.", "cell": "A periodic cell of 609 atoms, 7.7 Å long along the line, has two straight dislocations of opposite sign. Each lies 24 Å from the nearest other, and the cell was strained to cancel its mean normal stresses across the line, which leaves shear stresses of up to 0.2 GPa. One dislocation takes the defect.", "method": "Plane-wave PAW DFT in our DFT code, at 0 K, with no vibrations or spin–orbit coupling. Every run has a cutoff of 330 eV (the middle of its fade, and below the program's default for many elements), with our DFT code's larger frozen core for W, and Gaussian smearing of 0.25 eV. PBEsol relaxed the structures, at its own lattice. The values in r²SCAN and RPBE are single points on those, scaled to each one's own volume. Each supercell's energy follows our DFT code's search for lower electronic states, magnetic ones included. The reference is a perfect supercell of 216 atoms with the same length along the line. Forces are under 0.02 eV/Å, with the atoms over 11 Å across the line from the defect held, on a 1×1×2 k-mesh that is shifted by a quarter step. Half-shifted meshes of 2×2×8 and 3×3×8 in the two cells, run from the same moments with no new search, change PBEsol's binding by +0.14 eV, which is added to each method's value. They also decide between places within 0.08 eV.", "search": "At the core the learned potential PET-MAD made 88 relaxations, from unlike hollows and other places and from random leaps. DFT relaxed 4 structures: the lowest of those. The perfect crystal was searched likewise, with 1 in DFT.", "known_errors": "This kind of calculation narrowly missed its check against measurements. r²SCAN gave 9 of 13 bindings within a factor of 1.5 (median error 18%), while H in Al, N in Fe, O in Ta and Ag in Al were 36 to 70% too weak. Differences between like cases had 13 of 16 signs right, but a median error of 53%, where 50% was allowed. That covers only the hosts Al, Fe, Ni, Cu, Ag, Ta and W. In a test with embedded-atom potentials, this cell bound a vacancy 6% more strongly in W and 2% more strongly in Fe than a cell over twice as wide. In 5 DFT repeats, a line at least half as long again changed the binding by 0.015 eV (3%) on average. In 11 random cases, a search twice as wide and from another seed changed none by over 0.03 eV (3%). On nine bindings in Al, Cu, Mo and W, eight of them in smaller cells, r²SCAN in VASP differed by 0.012 eV (2%) on average, and by at most 0.035 eV (9%). On 27 in Al, Nb and Ta it differed by 0.029 eV (4%) on average, and most for Fe, whose moments differed too: by 0.12 eV (14%) in Ta, and by 0.23 eV in Nb, where our DFT code found no binding. In 58 tests of r²SCAN, PBEsol and RPBE on small cells, these settings gave forces within 0.5% of those at 600 eV with the default cores.", "binding_energy_eV": {"PBEsol": 2.15, "r²SCAN": 2.23, "RPBE": 2.1}, "agreement": "All find attraction. They span 0.13 eV, or 6% of their mean size.", "by_place": {"about": "PBEsol's binding at each unlike place that it relaxed, on the relaxations' mesh, plus the finer meshes' change of the best place's binding. So the other rows can be 0.1 eV off.", "columns": ["x from the core's middle (Å)", "y", "the clean site's volume (% over the crystal's)", "nearest atoms", "binding (eV)"], "rows": [[0.6, 2.4, 11.0, "5 W at 2.05–2.18 Å", 2.15], [0.0, 2.8, 11.0, "5 W at 1.99–2.16 Å", 2.1], [0.8, 1.6, 7.4, "5 W at 2.04–2.23 Å", 2.09], [-1.3, 0.8, 5.7, "6 W at 2.04–2.32 Å", 2.09]]}, "structures_in_PBEsol": {"about": "Of the main states. Atoms are given in Å from the guest, with z along the line, and at the core y normal to {110}. The crystal's nearest neighbours are 2.73 Å apart. An interstitial's clean site is the six nearest atoms of the clean cell. A Löwdin charge depends on its basis, and suits only a comparison of the two places.", "clean_core": {"atoms_unlike_the_crystal's_by_common_neighbour_analysis_in_7.73_ang_of_line": {"other": 12}}, "at_the_core": {"ang_from_the_core's_middle": 2.4, "side": "away from the extra half-plane (stretched)", "clean_site's_Voronoi_volume_percent_over_the_crystal's": 11.0, "nearest_atoms": "5 W at 2.05–2.18 Å", "host_atoms_that_moved_over_0.3_bonds": 0, "Lowdin_charge_e": -0.64, "moment_added_to_the_cell_muB": 0.0, "atoms": ["N 0.00 0.00 0.00", "W -1.85 -0.77 -0.46", "W 1.93 -0.59 -0.39", "W 0.81 1.65 0.94", "W -0.41 -0.59 2.02", "W -0.31 1.39 -1.65", "W -2.41 1.55 0.89", "W -0.77 -3.06 0.86", "W 0.99 -0.66 -3.08", "W 1.72 -2.94 0.93", "W 0.89 -2.99 -1.67", "W 2.69 1.61 -1.71", "W 2.93 -0.56 2.20", "W -1.59 -3.03 -1.76", "W -1.27 3.68 -0.40", "W -1.31 1.48 3.45", "W -3.34 1.58 -1.71", "W -2.59 -0.61 -3.08"]}, "in_the_perfect_crystal": {"nearest_atoms": "6 W at 1.93–2.18 Å", "host_atoms_that_moved_over_0.3_bonds": 0, "Lowdin_charge_e": -0.62, "moment_added_to_the_cell_muB": 0.0, "atoms": ["N 0.00 0.00 0.00", "W 1.11 -1.35 0.80", "W -1.11 1.35 -0.80", "W -1.78 -1.09 0.63", "W 1.78 1.09 -0.63", "W 0.00 -1.10 -1.89", "W 0.00 1.10 1.89", "W 2.76 -1.14 -1.89", "W -2.76 1.14 1.89", "W -0.89 -3.37 -0.63", "W 0.89 3.37 0.63", "W -2.74 -1.10 -1.95", "W 2.74 1.10 1.95", "W -0.89 -1.13 3.24", "W 0.89 1.13 -3.24", "W 1.85 -3.40 -0.63", "W -1.85 3.40 0.63", "W 0.00 -3.40 1.97", "W 0.00 3.40 -1.97", "W -3.70 1.14 -0.67", "W 3.70 -1.14 0.67", "W 1.85 -1.13 3.29", "W -1.85 1.13 -3.29"]}}, "run_times": ["PBEsol relaxation of the host alone in the dipole's cell, with a search for lower electronic states, in our DFT code (609 atoms): 160 s on one H200.", "a search of a defect's sites and shapes, with the learned potential PET-MAD, 2 runs (216 to 609 atoms): 282 to 312 s each on 16 vCPUs (AMD EPYC, Intel Xeon).", "PBEsol relaxation of the defect in the dipole's cell, with a search for lower electronic states, in our DFT code, 4 runs (610 atoms): 127 to 132 s each on one H100.", "PBEsol single point of the host alone in the dipole's cell, on a finer mesh, in our DFT code (609 atoms): 91 s on one H200.", "PBEsol single point of the defect in the dipole's cell, on a finer mesh, in our DFT code, 3 runs (610 atoms): 86 to 99 s each on one H100.", "r²SCAN single point of the defect in the dipole's cell, with a search for lower electronic states, in our DFT code (610 atoms): 195 s on one H100.", "r²SCAN single point of the host alone in the dipole's cell, with a search for lower electronic states, in our DFT code (609 atoms): 192 s on one H200.", "RPBE single point of the defect in the dipole's cell, with a search for lower electronic states, in our DFT code (610 atoms): 118 s on one H100.", "RPBE single point of the host alone in the dipole's cell, with a search for lower electronic states, in our DFT code (609 atoms): 109 s on one H200.", "PBEsol relaxation of the host alone in the perfect supercell, with a search for lower electronic states, in our DFT code (216 atoms): 879 s on 8 vCPUs (AMD EPYC).", "PBEsol relaxation of the defect in the perfect supercell, with a search for lower electronic states, in our DFT code (217 atoms): 1,242 s on 8 vCPUs (AMD EPYC).", "PBEsol single point of the host alone in the perfect supercell, on a finer mesh, in our DFT code (216 atoms): 26 s on one H200.", "PBEsol single point of the defect in the perfect supercell, on a finer mesh, in our DFT code (217 atoms): 27 s on one H200.", "r²SCAN single point of the defect in the perfect supercell, with a search for lower electronic states, in our DFT code (217 atoms): 1,796 s on 8 vCPUs (AMD EPYC).", "r²SCAN single point of the host alone in the perfect supercell, with a search for lower electronic states, in our DFT code (216 atoms): 1,447 s on 8 vCPUs (AMD EPYC).", "RPBE single point of the defect in the perfect supercell, with a search for lower electronic states, in our DFT code (217 atoms): 1,337 s on 8 vCPUs (AMD EPYC).", "RPBE single point of the host alone in the perfect supercell, with a search for lower electronic states, in our DFT code (216 atoms): 934 s on 8 vCPUs (AMD EPYC)."]}